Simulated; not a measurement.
{"property": "nucleation of a metal on a surface: a small cluster, flat against heaped", "metal": "W", "atoms": 3, "substrate": "bare hexagonal La₂O₃(0001)", "series": ["W clusters on bare hexagonal La₂O₃(0001), by the number of atoms", "Clusters of 3 atoms on bare hexagonal La₂O₃(0001), by the metal", "Clusters of 3 W atoms, by the substrate"], "slab": "The slab was cut from the bulk crystal, with 2 layers of five planes, of which the lowest is held. Its back is bare and relaxed. Its cell has 90 atoms.", "method": "Plane-wave PAW DFT, with a dipole correction, a 2×2 k-mesh and 0.03 eV of Gaussian smearing, from which the energies are extrapolated to none. r²SCAN+rVV10 (cutoff 570 eV) chose the structures. PBEsol (510 eV) and rev-vdW-DF2 (510 eV) relaxed those again wherever they give a value, with no wider search. All are on r²SCAN+rVV10's lattice. In the DFT code each final energy had a search for lower electronic states with collinear spins, which doesn't try every magnetic order. There is no spin–orbit, zero-point or thermal term, and no vibrations were calculated. The free atom is in each method's lowest state, which needn't be the real atom's.", "search": "The learned potentials PET-MAD-S v1.6.0 and PET-OMat-S v1.0.0 (with D3) and a third one relaxed 370 random, grown and altered starts, and any that split or came within 4.3 Å of its periodic image was dropped. r²SCAN+rVV10 at 450 eV on a 1×1 k-mesh shifted off Γ began to relax 18 of their low structures, and went on with 8, of which 3 had the full settings. A potential also chose some of the relaxations' steps, but every structure here ends on DFT's own forces (at most 0.06 eV/Å, or 0.08 in the other relaxed methods).", "definitions": "A cluster is heaped if an atom sits on top of others, or stands over 1.2 Å above one and clearly further from the slab, so an upright one counts. Any other is called flat, and can be tilted, puckered or even three-dimensional. Either may be a saddle. One under which a bond of the slab has parted counts apart, as reacted. Reactions, alloying and defects weren't searched for. But for their difference, the energies are of the lower of flat and heaped, and a positive binding is a gain.", "known_errors": "This method missed our own marks against measurements. In r²SCAN+rVV10, dimers' binding on metals had a median error of 47% (0.09 eV; always guessing the measured median gives 34%), too strong in 6 of 14, with the right sign in 10 of 11 changes over 0.1 eV. Lone atoms' binding, nearly all on metals, had a median error of 26% (0.53 eV; always guessing the measured median gives 15%), too strong in 21 of 26, with the right sign in 48 of 62 changes over 0.1 eV. Whether the flat cluster of six is the lower gave the observed wetting in 50 of 59 pairs, and wrongly said 'wets' in 9 and 'does not wet' in 0, while guessing that metals alone are wetted gets 50. No nitride, silica or passivated face was among these. A search of twice the effort from another seed, on 25 random pairs of this sort, ended over 0.1 eV lower for 8 of 129 structures and as much higher for 1 (by at most 1.2 eV, or 11% of that one's binding against free atoms). It found 6 forms that the first hadn't, and missed 3. With a denser mesh (and a metal one layer thicker) or a wider sheet, the binding per atom of 12 clusters of four against free atoms moved by at most 0.09 eV (2%). Heaped less flat moved by at most 0.11 eV (10% of its mean size), but for one case whose new search missed the lowest heap, by 2.0 eV.", "energies_eV": {"heaped less flat, for the whole cluster (positive if flat is lower)": {"r²SCAN+rVV10": 1.99, "PBEsol": 1.78, "rev-vdW-DF2": 1.74}, "binding per atom, against lone adatoms": {"r²SCAN+rVV10": 2.39, "PBEsol": 2.21, "rev-vdW-DF2": 2.26}, "binding of the last atom, against a lone adatom": {"r²SCAN+rVV10": 4.07, "PBEsol": 3.63, "rev-vdW-DF2": 3.67}, "energy per atom over the bulk metal": {"r²SCAN+rVV10": 3.79, "PBEsol": 3.74, "rev-vdW-DF2": 3.6}, "binding per atom, against free atoms": {"r²SCAN+rVV10": 4.56, "PBEsol": 5.4, "rev-vdW-DF2": 5.14}}, "agreement_on_the_sign": {"heaped less flat, for the whole cluster (positive if flat is lower)": "all 3 methods agree", "binding per atom, against lone adatoms": "all 3 methods agree"}, "structures_in_r²SCAN+rVV10": {"surface_cell_ang": [[11.79, 0.0], [-5.89, 10.21]], "flat": {"shape": "planar", "raised_atoms": 0, "distances_between_neighbours_ang": [2.33, 2.33, 2.33], "each_atom's_nearest_in_the_slab_ang": ["O 2.06", "O 2.06", "O 2.09"], "heights_over_the_clean_slab's_highest_atom_but_H_ang": [2.05, 2.05, 2.01], "largest_move_of_a_slab_atom_but_H_ang": 0.28, "bader_charge_e": 0.33, "atoms'_Hirshfeld_moments_muB": [0.8, 0.8, -0.1], "moment_of_the_cell_muB": 2.0, "highest_filled_and_lowest_empty_level_on_the_mesh_from_the_vacuum_eV": [-4.14, -3.27], "binding_within_the_cluster_lifted_off_and_frozen_eV": 8.01, "binding_of_that_frozen_cluster_to_the_slab_eV": 5.67, "distance_to_its_periodic_image_ang": 9.5, "atoms_from_its_middle_ang": ["W -1.16 -0.67 0.01", "W 0.00 1.34 0.01", "W 1.17 -0.67 -0.03"], "nearest_slab_atoms_ang": ["O 0.06 2.33 -1.80", "O -1.99 -1.22 -1.80", "O 2.14 -1.23 -1.79", "La 2.04 1.11 -2.62", "La 0.06 -2.32 -2.62", "La -1.94 1.12 -2.63"]}, "heaped": {"shape": "planar", "raised_atoms": 1, "distances_between_neighbours_ang": [2.33, 2.35, 2.37], "each_atom's_nearest_in_the_slab_ang": ["O 2.11, O 2.11", "O 2.05", "O 3.93"], "heights_over_the_clean_slab's_highest_atom_but_H_ang": [1.36, 2.01, 3.62], "largest_move_of_a_slab_atom_but_H_ang": 0.45, "bader_charge_e": 0.38, "atoms'_Hirshfeld_moments_muB": [0.0, -0.5, -1.2], "moment_of_the_cell_muB": -2.0, "highest_filled_and_lowest_empty_level_on_the_mesh_from_the_vacuum_eV": [-3.34, -2.8], "binding_within_the_cluster_lifted_off_and_frozen_eV": 7.92, "binding_of_that_frozen_cluster_to_the_slab_eV": 3.78, "distance_to_its_periodic_image_ang": 9.9, "atoms_from_its_middle_ang": ["W 0.00 -0.95 -0.97", "W -0.02 1.33 -0.32", "W 0.03 -0.38 1.29"], "nearest_slab_atoms_ang": ["O 0.01 2.21 -2.17", "O 1.68 -1.61 -2.05", "O -1.69 -1.61 -2.05", "La -0.01 -2.86 -3.33", "La 1.90 0.77 -2.87", "La -1.92 0.77 -2.87"]}}, "lone_adatom": {"binding_against_the_free_atom_eV": {"r²SCAN+rVV10": 2.17, "PBEsol": 3.19, "rev-vdW-DF2": 2.88}, "in_r²SCAN+rVV10": {"each_atom's_nearest_in_the_slab_ang": ["O 1.89, O 1.89"], "heights_over_the_clean_slab's_highest_atom_but_H_ang": [1.25], "largest_move_of_a_slab_atom_but_H_ang": 0.7, "bader_charge_e": 0.47, "atoms'_Hirshfeld_moments_muB": [0.0], "moment_of_the_cell_muB": 0.0, "highest_filled_and_lowest_empty_level_on_the_mesh_from_the_vacuum_eV": [-3.32, -2.11]}}, "free_atom's_unpaired_electrons": {"r²SCAN+rVV10": 6.0, "PBEsol": 6.0, "rev-vdW-DF2": 6.0, "HSE06+D3(BJ)": 6.0}, "bulk_metal_cohesive_energy_eV": {"r²SCAN+rVV10": 8.35, "PBEsol": 9.14, "rev-vdW-DF2": 8.73}, "clean_slab_in_r²SCAN+rVV10": {"band_edges_from_the_vacuum_on_a_3x3_mesh_through_Gamma_eV": [-5.77, -1.35]}, "other_runs": "Those of the lone adatom, the clean slab and the other references are in this pair's record of two atoms, and each smaller cluster's in its own.", "run_times": ["relaxations with a learned potential, and not DFT, 4 runs (93 atoms): 1 to 11 s each on one shared H100.", "search for a cluster's structures on the learned potential PET-MAD-S v1.6.0 (93 atoms): 599 s on 8 vCPUs (AMD EPYC).", "search for a cluster's structures on the learned potential PET-OMat-S v1.0.0 (93 atoms): 587 s on 8 vCPUs (AMD EPYC).", "r²SCAN+rVV10 points of a first look at a cluster, in the DFT code, 6 runs (93 atoms): 426 to 2,018 s each on 8 vCPUs (AMD EPYC, AMD EPYC 9755, Intel Xeon).", "r²SCAN+rVV10 points of a first look at a cluster (first steps chosen on PET-OMat-S v1.0.0, corrected to them), in the DFT code, 8 runs (93 atoms): 653 to 2,941 s each on 8 vCPUs (AMD EPYC, AMD EPYC 9755, Intel Xeon).", "r²SCAN+rVV10 points of a first look at a cluster (first steps chosen on PET-MAD-S v1.6.0, corrected to them), in the DFT code, 4 runs (93 atoms): 994 to 1,361 s each on 8 vCPUs (AMD EPYC, AMD EPYC 9755, Intel Xeon).", "r²SCAN+rVV10 points that relax a cluster, in the DFT code, 3 runs (93 atoms): 247 to 542 s each on 8 vCPUs (AMD EPYC, AMD EPYC 9755).", "r²SCAN+rVV10 points that relax a cluster (first steps chosen on PET-MAD-S v1.6.0, corrected to them), in the DFT code, 3 runs (93 atoms): 870 to 1,126 s each on 8 vCPUs (AMD EPYC, AMD EPYC 9755, Intel Xeon).", "r²SCAN+rVV10 points that relax a cluster (first steps chosen on PET-OMat-S v1.0.0, corrected to them), in the DFT code, 2 runs (93 atoms): 1,049 to 1,713 s each on 8 vCPUs (AMD EPYC 9755, Intel Xeon).", "r²SCAN+rVV10 points that relax a cluster, with the search for lower states, in the DFT code, 2 runs (93 atoms): 1,570 to 2,684 s each on 16 vCPUs (Intel Xeon).", "r²SCAN+rVV10 points that relax a cluster, with the search for lower states (first steps chosen on PET-OMat-S v1.0.0, corrected to them), in the DFT code (93 atoms): 3,431 s on 16 vCPUs (Intel Xeon).", "PBEsol points that relax a cluster, with the search for lower states, in the DFT code (93 atoms): 651 s on 16 vCPUs (AMD EPYC).", "rev-vdW-DF2 points that relax a cluster, with the search for lower states, in the DFT code (93 atoms): 1,016 s on 16 vCPUs (Intel Xeon).", "r²SCAN+rVV10 single points of a cluster lifted off its slab, with the search for lower states, in the DFT code, 2 runs (3 atoms): 267 to 564 s each on 8 vCPUs (AMD EPYC, Intel Xeon).", "PBEsol points that relax a cluster, with the search for lower states (first steps chosen on PET-OMat-S v1.0.0, corrected to them), in the DFT code (93 atoms): 1,500 s on 16 vCPUs (Intel Xeon).", "rev-vdW-DF2 points that relax a cluster, with the search for lower states (first steps chosen on PET-OMat-S v1.0.0, corrected to them), in the DFT code (93 atoms): 1,790 s on 16 vCPUs (Intel Xeon)."]}